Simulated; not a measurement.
{"series": "Adsorption of oxidants on a free monolayer of MoS₂, with one top S in 16 missing", "what_changes": "the oxidant", "about": "These values are gathered from the members' own records, and the series may have further members that aren't given here. A pair of members is compared in the methods that have both. The methods disagree on it if two put it in opposite orders, each by more than any stated margin, and it's otherwise too close to tell if one is within that margin. Signs are counted likewise. A percentage is null where the mean size is within the margin. Agreement between methods doesn't show that they're right.", "quantities": [{"quantity": "adsorption energy, in eV", "methods_and_checks": ["Plane-wave PAW DFT, with one adsorbate in a periodic slab's cell. A learned potential proposed the poses, r²SCAN+rVV10 relaxed the best, and the other functionals took its lowest structure, which they relaxed again on metals and left as it was elsewhere, so another form may be lower in them. Each value is for the lowest structure found in which the adsorbate stays whole, counted from the clean slab and the free adsorbate, and is negative for binding. A member that reacted in every start, or in effect in its lowest structure, is missing. Reactions weren't searched for and no barrier was calculated, so a member with no remark on a lower product may be only metastable too. Members can also differ in their cell, as each one's coverage shows, and unlike surfaces in their slab's thickness and in how fully they're ended."], "members": [{"member": "H2O", "note": "0.7 per nm²; no bond to the surface; its class is unchecked against measurements", "r²SCAN+rVV10": -0.22, "rev-vdW-DF2": -0.18, "RPBE-D3": -0.18, "HSE06-D3": -0.21, "ωB97M-V": -0.22}, {"member": "H2O2", "note": "0.7 per nm²; hydrogen-bonded; the search also met a lower product of a reaction, at -5.75 eV in r²SCAN+rVV10; its class is unchecked against measurements", "r²SCAN+rVV10": -0.3, "rev-vdW-DF2": -0.25, "RPBE-D3": -0.26, "HSE06-D3": -0.27, "ωB97M-V": -0.28}, {"member": "O2", "note": "0.7 per nm²; O bonded to the surface's Mo at 2.04 Å; its class is unchecked against measurements", "r²SCAN+rVV10": -2.21, "rev-vdW-DF2": -2.25, "RPBE-D3": -1.57, "HSE06-D3": -2.02, "ωB97M-V": -2.39}, {"member": "O3", "note": "0.7 per nm²; O bonded to the surface's Mo at 2.07 Å; the search also met a lower product of a reaction, at -6.31 eV in r²SCAN+rVV10; its class is unchecked against measurements", "r²SCAN+rVV10": -2.38, "rev-vdW-DF2": -2.09, "RPBE-D3": -1.36, "HSE06-D3": -2.35, "ωB97M-V": -2.66}, {"member": "N2O", "note": "0.7 per nm²; N bonded to the surface's Mo at 2.10 Å; the search also met a lower product of a reaction, at -4.88 eV in r²SCAN+rVV10; its class is unchecked against measurements", "r²SCAN+rVV10": -1.93, "rev-vdW-DF2": -1.84, "RPBE-D3": -1.51, "HSE06-D3": -2.0, "ωB97M-V": -2.32}, {"member": "CO2", "note": "0.7 per nm²; no bond to the surface; its class is unchecked against measurements", "r²SCAN+rVV10": -0.21, "rev-vdW-DF2": -0.17, "RPBE-D3": -0.21, "HSE06-D3": -0.25, "ωB97M-V": -0.23}], "agreement": {"margin": 0.05, "all methods": {"on_each_member's_sign": {"agree": 6, "disagree": 0}, "on_each_pair's_order": {"agree": 10, "disagree": 2, "too_close_to_tell": 3}}, "rev-vdW-DF2 against r²SCAN+rVV10": {"on_each_member's_sign": {"agree": 6, "disagree": 0}, "on_each_pair's_order": {"agree": 13, "disagree": 1, "too_close_to_tell": 1}, "mean_difference": 0.0783, "mean_absolute_difference_as_percent_of_the_mean_size": 7.6, "mean_absolute_difference_in_changes_between_members_as_percent_of_their_mean_size": 9.8}, "RPBE-D3 against r²SCAN+rVV10": {"on_each_member's_sign": {"agree": 6, "disagree": 0}, "on_each_pair's_order": {"agree": 11, "disagree": 2, "too_close_to_tell": 2}, "mean_difference": 0.36, "mean_absolute_difference_as_percent_of_the_mean_size": 29.8, "mean_absolute_difference_in_changes_between_members_as_percent_of_their_mean_size": 39.5}, "HSE06-D3 against r²SCAN+rVV10": {"on_each_member's_sign": {"agree": 6, "disagree": 0}, "on_each_pair's_order": {"agree": 12, "disagree": 0, "too_close_to_tell": 3}, "mean_difference": 0.025, "mean_absolute_difference_as_percent_of_the_mean_size": 5.1, "mean_absolute_difference_in_changes_between_members_as_percent_of_their_mean_size": 8.3}, "ωB97M-V against r²SCAN+rVV10": {"on_each_member's_sign": {"agree": 6, "disagree": 0}, "on_each_pair's_order": {"agree": 13, "disagree": 0, "too_close_to_tell": 2}, "mean_difference": -0.142, "mean_absolute_difference_as_percent_of_the_mean_size": 12.3, "mean_absolute_difference_in_changes_between_members_as_percent_of_their_mean_size": 16.5}}}]}